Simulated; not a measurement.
{"film": "amorphous In–Ga–Zn oxide (In:Ga:Zn = 1:3:6)", "defect": "one added O", "series": "Added O atoms in amorphous In–Ga–Zn oxide (In:Ga:Zn = 1:3:6), from site to site", "method": "Plane-wave PAW DFT in our DFT code, at the one k-point (¼, ¼, ¼) and at the film's own fixed lattice. r²SCAN found the structures, with the middle of a smooth cutoff at 330 eV in the searches and then at 540 eV. HSE06, DD-PBE0 and HISS are single points at those structures, at 510 eV. DD-PBE0 has 1/ε∞ = 0.288 of exact exchange, by the film's calculated ε∞, and HISS is a double range-separated hybrid. An even number of electrons was relaxed without spin, and then tested for a lower magnetic state in r²SCAN, but in the hybrids only at a peroxide's saddles with a narrow gap. \"HSE06, relaxed\" is no single point, but has each structure converged again in HSE06. At each charge DFT relaxed starting structures about the site. Where a first round of those gave a form of the wanted sort, with an even number of electrons, a learned potential proposed more. The lowest form of that sort was taken, which needn't be the lowest in the cell. Where hops were searched, it then settled, step by step, into any lower minimum that it reaches with its charge kept, either over less than 0.2 eV or, if that minimum is no hop away, by a way no higher than its lowest hop. The film wasn't annealed about it. At −2 the added O is an oxide ion like the rest, and is taken to be the one that is left over when all O are matched to the perfect film's sites by the least movement. At 0 two O are bonded, as a peroxide. The first starts lay within about 3.5 Å of the chosen O, and were followed wherever they relaxed to. The charge −1, which has one hole within 4.2 Å of the added O, was searched from their forms. A single hole counts as trapped if two atoms have at least 0.45 of its spin in r²SCAN, by Hirshfeld's moments. r²SCAN tends to spread a hole, and to distort the film too little about it. It may find none where a hybrid would, and the hybrids' single points may bind one too weakly. That, or a missed form, would make the correlation energy U too low. So a hole was also relaxed in HSE06 directly, with the metals pushed back from one O near the defect, and the spin set there. It began from r²SCAN's lowest minimum, or from the form with no hole, and r²SCAN's starts may include its result. In \"HSE06, relaxed\", levels and comparisons between sites take the lower of the two forms, unless that hole went over 4.2 Å away. Where it's over 0.1 eV the lower, those comparisons leave out the other methods' values that involve this charge, as a film's means always do. They leave out those values in every method where HSE06's hole didn't stay at the defect, and r²SCAN's lies over 0.2 eV above one that spread or went elsewhere. A hop moves the defect by over 1.5 Å, or changes which anions are bonded to each other. It keeps its charge all the way, and in r²SCAN has a barrier back of at least 0.15 eV. Ways on which the charge leaves for a band weren't aimed at, and don't count. An oxide ion often moves by pushing on the next, so any O within 3 Å of it may make that move. But where the spare's own place moves no more than 1.5 Å, it's called a rearrangement, and isn't ranked among the ion's hops. A peroxide's paths were searched without spin, so a lower one on which its two holes part would be missed. A hop's barrier is r²SCAN's highest saddle over the start, with no zero-point energy or correction for images. Where it has several, those within 0.1 eV of that one were tested too, and some lower ones, as where its prefactor is large. So was every saddle at which a peroxide's bond is over 1.6 Å long, or shared with a third O, as the hybrids raise those. Its rate adds the waiting time over any of them that lengthens the wait by a quarter or more in some method. An untested one may still be the slowest. A rate is along that one way, and counts no time in any minimum but the start. A hop's end may fall further. A single hop may be undone, so these aren't the activation energies of diffusion. Climbing-image nudged elastic bands (NEBs) ran towards the likeliest neighbouring minima. A saddle was sought at each hump, and any that converged was relaxed down both sides, until saddles, or NEBs with no hump, joined the two ends, or a few rounds had run. The lowest hops found are given, with each sort of end in turn. Rates are from harmonic transition-state theory with quantum modes and no thermal expansion, times Skodje and Truhlar's tunnelling factor for a parabolic barrier. A prefactor is one saddle's rate divided by exp(−barrier/kT), so it includes the zero-point energy, which the barrier leaves out. Every method's rate has r²SCAN's prefactor, in which any other mode within 15 cm⁻¹ of zero counts as 15. The modes are the whole cell's, at the lower cutoff. Structures and charges are r²SCAN's. A way that was still unjoined after a few rounds of NEBs was dropped, unless those put it under every joined hop, in which case more were run. In, Ga and Zn count as bonded to O, F or N within 2.65, 2.35 and 2.5 Å, and to Cl within 0.35 more. Two anions are bonded within 2.1 Å, or 2.3 with Cl. A metal's count of O leaves out an added O₂. Its bond to O is broken or made if it passes that length by 0.15 Å on both sides.", "film's_making": "The film is modelled by 8 cubic, periodic and stoichiometric cells of 154 atoms, with no surface and no hydrogen of their own. A learned potential cooled each from a melt, at 10 K/ps from 1,900 to 700 K, at no pressure. r²SCAN relaxed the cells to zero pressure, though a cube keeps a shear stress of about 1 GPa, and aged them: it put a vacancy (neutral, and +2) or a proton at each O, or a hydride beside each metal atom, relaxed, undid that and relaxed again, and kept any form that was over 0.04 eV lower with no O–O or metal–metal bond. A wider search can still find lower ones. A sputtered or ALD film isn't made so, and its structure may differ.", "known_errors": "At 14 sites of seven such defects in two compositions, r²SCAN's search was repeated with about twice the starts and paths. Two, of F and Cl in an O's place, found lower starts and hadn't ended. Of the others' 14 lowest barriers, eight stayed within 0.05 eV, and six fell, by 3 to 23%, so a lower hop is often missed. Converged again in cells four times as large, in r²SCAN at the lower cutoff, 13 barriers moved by 0.06 eV (root mean square; 4% of their mean), and one of them by about 20%. Another, which moves 26 atoms, didn't converge there. At the same structures, 94 r²SCAN barriers, none of them O₂'s, differed in VASP by 0.05 eV (root mean square; 4% of their mean), and the oxide ion's by 9%. Against the RPA at the same structures, 131 barriers of F, Cl, N₂ and the oxide ion differed by 8% in r²SCAN, 4% in HSE06, 5% in DD-PBE0 and 14% in HISS (root mean squares, over their mean of 1.3 eV). But 31 of a peroxide were on average 5% under the RPA's in r²SCAN, and 28% over it in HSE06, 33% in DD-PBE0 and 55% in HISS. These defects' prefactors weren't tested, and nor was the harmonic approximation.", "lab_check": "We know of no measured barrier or rate that is surely this defect's, so these values are unchecked.", "cell": {"atoms": "In7 Ga21 Zn42 O84", "side_Å": 12.36, "film's_density_g/cm³": 5.44}, "site": "cell 5, site 132, an O that was chosen at random, apart from its cell's others", "charges": [{"charge": "−2", "start": {"it_is": "an oxide ion", "its_anions": [{"atom": "O", "its_metals_(and_how_many_O_each_has)": "Ga at 1.88 Å (4 O), Zn at 1.96 Å (4 O), Zn at 2.11 Å (5 O), Zn at 2.15 Å (5 O)", "Bader_charge_e": -1.31}]}, "other_charges'_lowest_forms,_with_electrons_at_the_conduction_edge": {"0": {"away_Å": 1.7, "over_this_start,_with_that_move_but_no_barrier_eV": {"r²SCAN": 1.72, "HSE06": 2.14, "DD-PBE0": 3.05, "HISS": 2.97, "HSE06, relaxed": 2.19}}, "−1": {"away_Å": 0.3, "over_this_start,_with_that_move_but_no_barrier_eV": {"r²SCAN": 0.79, "HSE06": 1.26, "DD-PBE0": 1.74, "HISS": 1.78, "HSE06, relaxed": 1.27}}}, "search": "22 relaxations at neighbouring places, 15 NEBs and 18 saddles, some of which may be the same", "hops": [{"hop": "the spare oxide ion moves on", "the_spare's_place_moves,_whichever_O_takes_it,_by_Å": 2.17, "saddles_on_the_way": 1, "film's_change": {"furthest_move": "O by 2.17 Å", "move_over_0.5_Å": "2 O and 1 Ga", "bonds_broken": "3 Zn–O", "bonds_made": "2 Ga–O and 2 Zn–O"}, "saddle": {"its_unstable_mode_moves_most": "O", "moving_O's_metals": "Ga at 1.89 Å (5 O), Zn at 1.91 Å (4 O), Zn at 1.97 Å (4 O), Zn at 2.32 Å (5 O)", "atoms_within_3.5_Å_of_the_moving_O_xyz": "O 0.00 0.00 0.00; Ga 1.73 -0.21 0.74; Zn -1.08 1.13 -1.10; Zn 0.03 -1.53 -1.23; Zn -0.66 -1.50 1.64; O 1.08 -1.99 0.95; O -1.62 -0.66 -1.91; O 2.59 0.94 -0.54; O 1.68 1.18 2.03; O -2.51 -0.96 1.30; O 0.16 2.09 -2.16; Zn 1.84 1.12 -2.31; Zn -2.63 0.96 1.71; Zn -2.97 -1.30 -0.65; O -2.62 2.14 -0.60; Zn 2.27 2.61 0.50", "imaginary_wavenumber_cm⁻¹": 54}, "end": {"it_is": "an oxide ion", "its_anions": [{"atom": "O", "its_metals_(and_how_many_O_each_has)": "Ga at 1.88 Å (5 O), Zn at 1.89 Å (5 O), Zn at 1.97 Å (4 O), Zn at 2.08 Å (5 O)", "Bader_charge_e": -1.29}]}, "end_over_the_start_eV": {"r²SCAN": 0.22, "HSE06": 0.21, "DD-PBE0": 0.2, "HISS": 0.13, "HSE06, relaxed": 0.22}, "barrier_eV": {"r²SCAN": 0.54, "HSE06": 0.54, "DD-PBE0": 0.53, "HISS": 0.47, "HSE06, relaxed": 0.55}, "barrier's_range_across_methods": {"eV": 0.08, "percent_of_their_mean": 15}, "zero-point_change_eV": 0.05, "rates": {"100 °C": {"prefactor_THz": 0.088, "log10_of_the_rate_per_second": {"r²SCAN": 3.6, "HSE06": 3.7, "DD-PBE0": 3.8, "HISS": 4.6, "HSE06, relaxed": 3.6}, "range_in_decades": 1.1}, "250 °C": {"prefactor_THz": 0.11, "log10_of_the_rate_per_second": {"r²SCAN": 5.8, "HSE06": 5.9, "DD-PBE0": 6.0, "HISS": 6.5, "HSE06, relaxed": 5.8}, "range_in_decades": 0.8}, "400 °C": {"prefactor_THz": 0.12, "log10_of_the_rate_per_second": {"r²SCAN": 7.0, "HSE06": 7.1, "DD-PBE0": 7.1, "HISS": 7.6, "HSE06, relaxed": 7.0}, "range_in_decades": 0.6}}}, {"hop": "the spare oxide ion moves on", "the_spare's_place_moves,_whichever_O_takes_it,_by_Å": 3.65, "saddles_on_the_way": 1, "film's_change": {"furthest_move": "O by 2.19 Å", "move_over_0.5_Å": "5 O, 1 Ga and 1 Zn", "bonds_broken": "5 Zn–O", "bonds_made": "3 Ga–O and 2 Zn–O"}, "saddle": {"its_unstable_mode_moves_most": "O", "moving_O's_metals": "Ga at 1.84 Å (5 O), Zn at 1.87 Å (4 O)", "atoms_within_3.5_Å_of_the_moving_O_xyz": "O 0.00 0.00 0.00; Ga -0.01 1.37 1.23; Zn -1.43 -0.34 -1.16; O 1.95 0.38 1.66; Ga 1.95 -1.46 0.91; Ga 1.75 -0.38 -1.95; O 1.66 -1.88 -0.88; O 0.92 2.59 0.11; O -1.89 1.46 1.40; O 0.42 0.69 -2.66; Zn -1.03 -2.42 1.07; O -1.45 -2.31 -0.82; Zn 0.20 2.41 -1.67; O 0.60 -1.99 2.13; Zn 2.69 1.79 0.33; O 3.10 0.65 -1.17; O -3.13 0.70 -1.15; Zn -2.53 -0.11 2.28", "imaginary_wavenumber_cm⁻¹": 101}, "end": {"it_is": "an oxide ion", "its_anions": [{"atom": "O", "its_metals_(and_how_many_O_each_has)": "Zn at 1.90 Å (5 O), Ga at 1.99 Å (5 O), Ga at 2.03 Å (5 O), Zn at 2.08 Å (5 O)", "Bader_charge_e": -1.32}]}, "end_over_the_start_eV": {"r²SCAN": 0.56, "HSE06": 0.6, "DD-PBE0": 0.59, "HISS": 0.58, "HSE06, relaxed": 0.6}, "barrier_eV": {"r²SCAN": 0.98, "HSE06": 1.06, "DD-PBE0": 1.08, "HISS": 1.1, "HSE06, relaxed": 1.07}, "barrier's_range_across_methods": {"eV": 0.11, "percent_of_their_mean": 11}, "zero-point_change_eV": 0.01, "rates": {"100 °C": {"prefactor_THz": 8.1, "log10_of_the_rate_per_second": {"r²SCAN": -0.4, "HSE06": -1.5, "DD-PBE0": -1.7, "HISS": -1.9, "HSE06, relaxed": -1.5}, "range_in_decades": 1.5}, "250 °C": {"prefactor_THz": 9.0, "log10_of_the_rate_per_second": {"r²SCAN": 3.5, "HSE06": 2.7, "DD-PBE0": 2.6, "HISS": 2.4, "HSE06, relaxed": 2.7}, "range_in_decades": 1.1}, "400 °C": {"prefactor_THz": 9.5, "log10_of_the_rate_per_second": {"r²SCAN": 5.6, "HSE06": 5.0, "DD-PBE0": 4.9, "HISS": 4.8, "HSE06, relaxed": 5.0}, "range_in_decades": 0.9}}}], "barriers_of_the_other_hops_that_were_found,_in_r²SCAN_at_the_lower_cutoff_eV": [1.13, 1.48, 1.56]}, {"charge": "0", "start": {"it_is": "a peroxide ion", "bonds": ["O–O at 1.520 Å"], "its_anions": [{"atom": "O", "its_metals_(and_how_many_O_each_has)": "Zn at 2.04 Å (4 O), In at 2.27 Å (5 O), Zn at 2.34 Å (5 O)", "Bader_charge_e": -0.73}, {"atom": "O", "its_metals_(and_how_many_O_each_has)": "Zn at 1.99 Å (5 O), Zn at 2.12 Å (4 O)", "Bader_charge_e": -0.69}]}, "other_charges'_lowest_forms,_with_electrons_at_the_conduction_edge": {"−1": {"away_Å": 1.9, "over_this_start,_with_that_move_but_no_barrier_eV": {"r²SCAN": -0.93, "HSE06": -0.88, "DD-PBE0": -1.31, "HISS": -1.19, "HSE06, relaxed": -0.92}}, "−2": {"away_Å": 1.7, "over_this_start,_with_that_move_but_no_barrier_eV": {"r²SCAN": -1.72, "HSE06": -2.14, "DD-PBE0": -3.05, "HISS": -2.97, "HSE06, relaxed": -2.19}}}, "search": "36 relaxations at neighbouring places, 17 NEBs and 21 saddles, some of which may be the same", "hops": [{"hop": "the O–O bond passes to another pair of O", "saddles_on_the_way": 1, "film's_change": {"furthest_move": "O by 1.66 Å", "move_over_0.5_Å": "3 O and 2 Zn", "bonds_broken": "1 Zn–O", "bonds_made": "2 Zn–O"}, "saddle": {"its_unstable_mode_moves_most": "O", "bonds": ["O–O at 1.872 Å"], "its_anions": [{"atom": "O", "its_metals_(and_how_many_O_each_has)": "Ga at 1.99 Å (5 O), In at 2.10 Å (6 O), Zn at 2.12 Å (5 O)", "Bader_charge_e": -0.97}, {"atom": "O", "its_metals_(and_how_many_O_each_has)": "Zn at 1.93 Å (4 O), Zn at 1.99 Å (5 O), Zn at 2.07 Å (4 O)", "Bader_charge_e": -0.73}], "moving_O's_metals": "Zn at 1.93 Å (4 O), Zn at 1.99 Å (5 O), Zn at 2.07 Å (4 O)", "atoms_within_3.5_Å_of_the_moving_O_xyz": "O 0.00 0.00 0.00; O 0.30 0.88 1.63; Zn -1.17 -1.18 0.98; Zn -0.02 1.98 -0.16; Zn 0.53 -0.66 -1.89; O -1.31 -0.15 -1.66; O 2.33 1.76 0.06; O -1.91 2.23 0.13; O -0.79 -3.01 0.45; O -2.98 -0.52 1.15; O 1.90 0.26 -2.76; In 2.29 1.33 2.11; Zn -3.25 -0.48 -0.94; O -1.07 -1.35 2.98; Ga -0.32 0.28 3.42; Zn -2.66 1.43 1.68", "imaginary_wavenumber_cm⁻¹": 316}, "end": {"it_is": "a peroxide ion", "bonds": ["O–O at 1.487 Å"], "its_anions": [{"atom": "O", "its_metals_(and_how_many_O_each_has)": "Zn at 2.08 Å (5 O), In at 2.19 Å (6 O), Zn at 2.33 Å (4 O)", "Bader_charge_e": -0.71}, {"atom": "O", "its_metals_(and_how_many_O_each_has)": "Zn at 1.93 Å (4 O), Zn at 2.05 Å (5 O), Zn at 2.05 Å (5 O)", "Bader_charge_e": -0.71}]}, "end_over_the_start_eV": {"r²SCAN": 0.02, "HSE06": 0.01, "DD-PBE0": 0.02, "HISS": 0.08, "HSE06, relaxed": 0.01}, "barrier_eV": {"r²SCAN": 1.24, "HSE06": 1.69, "DD-PBE0": 1.81, "HISS": 2.1, "HSE06, relaxed": 1.67}, "barrier's_range_across_methods": {"eV": 0.87, "percent_of_their_mean": 51}, "zero-point_change_eV": -0.05, "rates": {"100 °C": {"prefactor_THz": 6.4, "log10_of_the_rate_per_second": {"r²SCAN": -3.9, "HSE06": -10.1, "DD-PBE0": -11.6, "HISS": -15.6, "HSE06, relaxed": -9.7}, "range_in_decades": 11.7}, "250 °C": {"prefactor_THz": 4.9, "log10_of_the_rate_per_second": {"r²SCAN": 0.8, "HSE06": -3.6, "DD-PBE0": -4.7, "HISS": -7.6, "HSE06, relaxed": -3.4}, "range_in_decades": 8.3}, "400 °C": {"prefactor_THz": 4.3, "log10_of_the_rate_per_second": {"r²SCAN": 3.4, "HSE06": -0.1, "DD-PBE0": -0.9, "HISS": -3.1, "HSE06, relaxed": 0.1}, "range_in_decades": 6.5}}}], "barriers_of_the_other_hops_that_were_found,_in_r²SCAN_at_the_lower_cutoff_eV": [1.32, 1.51], "notes": ["r²SCAN's search found a way at about 0.91 eV on which its charge or spin doesn't stay in place, and which isn't counted.", "r²SCAN's search also met a minimum 0.24 eV under the start, with the defect 3.7 Å away and 4 of the atoms moved by over 0.5 Å.", "In r²SCAN, HSE06, DD-PBE0, HISS and relaxed HSE06, another charge's lowest form lies under the top of every hop that was found, so it may sooner change its charge in a film that has free electrons. Doing so in place may take more."]}], "note_on_the_runs": "A run of rough relaxations has up to four, with the time of all and the steps of the longest.", "run_times": ["rough r²SCAN relaxations of a search, in our DFT code, 15 runs (155 atoms): 298 to 1,900 s each on 4 vCPUs (AMD EPYC, Intel Xeon).", "rough r²SCAN bands, with their saddles and descents, in our DFT code, 32 runs (155 atoms): 214 to 4,149 s each on 4 vCPUs (AMD EPYC, Intel Xeon).", "r²SCAN saddle search and single point, in our DFT code, 3 runs (155 atoms): 332 to 717 s each on 8 vCPUs (Intel Xeon).", "single points in HSE06, DD-PBE0, HISS, with the search for lower states, in our DFT code, 6 runs (155 atoms): 35 to 59 s each on one H100.", "HSE06 saddle search and single point, in our DFT code, 3 runs (155 atoms): 25 to 32 s each on one H100.", "r²SCAN relaxation and single point, in our DFT code, 3 runs (155 atoms): 183 to 412 s each on 8 vCPUs (Intel Xeon).", "HSE06 relaxation and single point, in our DFT code, 3 runs (155 atoms): 24 to 29 s each on one H100.", "the whole cell's rough r²SCAN force constants, by finite differences, in our DFT code, 5 runs (155 atoms): 147 to 177 s each on one H100."]}